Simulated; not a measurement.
{"material": "I4/mmm TaNi₂(110) on F-43m AlAs(110)", "family": "metals on semiconductors and insulators", "design": {"substrate": "AlAs", "film": "TaNi2", "fit": 1}, "method": "One abrupt interface between two stoichiometric slabs in vacuum, at 0 K, with the film strained to the substrate. Indices are on the axes of each space group's standard setting. Each crystal was relaxed beforehand in r²SCAN+rVV10 in VASP. The learned potential PET-MAD ranked its faces and endings, and with D3 chose the arrangement, and but for magnetic metals and some other magnets set the film's thinning and inner displacements and each slab's far face, which DFT holds as they are. r²SCAN+rVV10 in our DFT code (PAW, 480 eV, dipole correction) relaxed up to 6 Å on each side of the interface, and the same atoms of each slab alone, for up to three pairs of endings. The values are those of the pair with the highest work of separation less the cost of its two cuts, which is the potential's less what the bare slabs gain in DFT. Band edges are those of the unstrained bulk crystals in HSE06, plus any spin–orbit shift from r²SCAN in VASP, lined up by the atoms' potentials in each slab's middle, and followed to the interface along any field there.", "check_against_measurements": {"summary": "The barriers were compared with published measurements on 249 pairs, whatever face was measured and with a pair's two barriers related by its measured gap, and were 0.45 eV off for electrons and 0.53 for holes (root mean square), with the largest misses on wide gaps. Their differences between two substrates under one metal beat predicting none, though for electrons only narrowly without the gaps of over 5 eV, but those between two metals on one substrate didn't: they were 0.44 eV off against 0.38, though 70% of those measured at 0.2 eV or more had the right sign. The works were compared with those of 62 pairs, mostly from liquid drops on ceramics or glass and then raised by 28% (the median by which the solid metals' calculated surface energies exceed their liquids' measured surface tensions), and were 0.76 J/m² too high on average, most of all on nitrides, SiC and diamond, and their differences were worse than predicting none (1.04 against 0.54 J/m²). The dipole is unchecked. Where two metals' barriers were calculated to differ by 0.65 eV or more, the measured difference was typically a third of that, so a ranking of metals is the calculation's, and may not hold in real contacts. The 25 electron barriers that were calculated at 0.6 eV or less, with 1.5 eV or more for holes, were 0.5 eV too low on average. About a fifth of the library was added after this comparison: most of its magnets, ordered alloys and semimetals, every crystal of over 24 atoms, and those with Pr, Nd or a noble gas. Eleven electron barriers with those metals, seven of them Cr's, were then 0.77 eV off, or 0.43 without Cr on BN, which was 2.2 eV too low. Three more were stopped unfinished.", "properties": {"electron barrier": {"bar": "missed, with an error in a change of substrate of 0.63 eV, against a bar of 0.40 and 1.31 for predicting no change", "least_change_taken_as_resolved": "0.65 eV"}, "hole barrier": {"bar": "missed, with an error in a change of substrate of 0.80 eV, against a bar of 0.40 and 1.71 for predicting no change", "least_change_taken_as_resolved": "0.8 eV"}}, "failed": {"a barrier's change between two metals on one substrate": "an error of 0.44 eV, against a bar of 0.40 and 0.38 for predicting no change", "work of separation": "an error in a change of 1.04 J/m², against a bar of 0.45 and 0.54 for predicting no change"}}, "known_limit": "Against measurements of liquid metals on crystals with a gap, this method's works of separation did worse than predicting no change. They are those of ideal, clean faces, and can be many times the measured ones, above all on diamond, SiC and nitrides. Our DFT code often warns that a k-mesh, which is shifted off Γ, lacks the crystal's symmetry. For 107 bulk crystals with that warning, the HSE06 gaps were within 0.1 eV of VASP's. Its effect on the slabs is untested.", "warnings": ["Nothing tests how far the two crystals would react in time, or whether this interface could be grown. Other faces, endings or oxygen contents can give very different values."], "substrate": {"formula": "AlAs", "space_group": "F-43m", "lattice_lengths_A": [5.667, 5.667, 5.667], "face": "(110)", "cells_in_the_ending": 1, "outer_planes_before_relaxing": "AlAs, AlAs at 2.0 Å", "on_the_relaxed_bare_face": "each element's outermost atom lies at a depth of 0.0 Å for As and 0.7 Å for Al", "hse06_gap_eV": 1.98, "r2scan_rvv10_gap_without_spin_orbit_coupling_eV": 1.76, "spin_orbit_coupling_included": true, "bare_ionisation_energy_eV": 5.74, "bare_electron_affinity_eV": 3.76}, "film": {"formula": "TaNi2", "space_group": "I4/mmm", "lattice_lengths_A": [3.135, 3.135, 7.807], "face": "(110)", "cells_in_the_ending": 1, "outer_planes_before_relaxing": "TaNi₂, TaNi₂ at 2.2 Å", "on_the_relaxed_bare_face": "each element's outermost atom lies at a depth of 0.0 Å for Ta and 0.1 Å for Ni", "note": "The lattice lengths are the unstrained crystal's, and the bare levels the strained film's.", "bare_work_function_eV": 4.81}, "fit": "5 cells of TaNi₂(110) on 4 of AlAs(110), with [001] along [1-10], in 90.8 Å² and 162 atoms; the film is strained by +2.7% and +2.3% in the plane and −1.3% along its normal", "values": {"electron_barrier_eV": 0.75, "hole_barrier_eV": 1.23, "work_of_separation_J_per_m2": 2.37, "shortest_distance_across_A": 2.32, "interface_dipole_eV": 0.3}, "standard_errors": {}, "definitions": {"electron_barrier_eV": "The substrate's conduction edge less the Fermi level.", "hole_barrier_eV": "The Fermi level less the substrate's valence edge.", "work_of_separation_J_per_m2": "The energy to part the interface into two relaxed slabs, with the film still strained.", "shortest_distance_across_A": "The shortest distance between an atom of the substrate and one of the film.", "interface_dipole_eV": "How far joining raises the film's levels against the substrate's, from where a common vacuum level puts them."}, "search": ["the learned potential PET-MAD, with D3's dispersion, relaxed 32 placings, and has a work of separation of 2.48 J/m² for this one", "AlAs ends, before relaxing and in one cell of its face, in AlAs, AlAs at 2.0 Å", "TaNi₂ ends, before relaxing and in one cell of its face, in TaNi₂, TaNi₂ at 2.2 Å"], "other_endings": [], "bonding": "shortest distance across 2.32 Å (Ni–Al, the film's atom first); contacts within 1.17 times their covalent radii and 0.7 Å of both atoms' shortest: Ni–Al 8.8 per nm² at 2.32–2.80 Å, Ni–As 6.6 per nm² at 2.43–2.51 Å, Ta–As 5.5 per nm² at 2.50–3.04 Å, Ta–Al 4.4 per nm² at 2.86–2.96 Å", "structure": {"cell_A": [[-8.015, 0.0, 0.0], [-4.007, -11.334, 0.0], [0.0, 0.0, 43.2]], "symbols": "Al As Al As Al As Al As Al As Al As Al As Al As Al As Al As Al As Al As Al As Al As Al As Al As Al As Al As Al As Al As Al As Al As Al As Al As Al As Al As Al As Al As Al As Al As Al As Al As Al As Al As Al As Al As Ta Ni Ni Ta Ni Ni Ta Ni Ni Ta Ni Ni Ta Ni Ni Ta Ni Ni Ta Ni Ni Ta Ni Ni Ta Ni Ni Ta Ni Ni Ta Ni Ni Ta Ni Ni Ta Ni Ni Ta Ni Ni Ta Ni Ni Ta Ni Ni Ta Ni Ni Ta Ni Ni Ta Ni Ni Ta Ni Ni Ta Ni Ni Ta Ni Ni Ta Ni Ni Ta Ni Ni Ta Ni Ni Ta Ni Ni Ta Ni Ni Ta Ni Ni Ta Ni Ni Ta Ni Ni", "substrate_atoms": 72, "positions_from_the_learned_potential_A": [[-8.02, -6.1, 7.71], [-6.01, -1.59, 7.03], [-6.01, -2.82, 9.15], [-8.02, -4.24, 9.26], [-8.01, -5.68, 11.27], [-6.01, -1.44, 11.23], [-6.01, -2.83, 13.25], [-8.01, -4.25, 13.25], [-8.01, -5.67, 15.25], [-6.01, -1.42, 15.25], [-6.01, -2.83, 17.26], [-8.01, -4.25, 17.26], [-7.99, -5.71, 19.22], [-6.01, -1.38, 19.29], [-6.01, -2.83, 21.25], [-8.02, -4.24, 21.18], [-8.19, -5.18, 23.42], [-6.01, -1.54, 23.41], [-4.01, -6.1, 7.71], [-2.01, -1.59, 7.03], [-2.0, -2.82, 9.15], [-4.01, -4.24, 9.26], [-4.01, -5.68, 11.27], [-2.0, -1.44, 11.23], [-2.0, -2.83, 13.25], [-4.01, -4.25, 13.25], [-4.01, -5.67, 15.25], [-2.0, -1.42, 15.25], [-2.0, -2.83, 17.26], [-4.01, -4.25, 17.26], [-4.02, -5.71, 19.22], [-2.01, -1.34, 19.14], [-2.0, -2.89, 20.96], [-4.0, -4.24, 21.18], [-3.83, -5.18, 23.42], [-2.0, -1.49, 22.84], [-4.01, -0.43, 7.71], [-6.01, -7.25, 7.03], [-6.01, -8.49, 9.15], [-8.02, -9.91, 9.26], [-4.01, -0.01, 11.27], [-6.01, -7.11, 11.23], [-6.01, -8.5, 13.25], [-8.01, -9.92, 13.25], [-8.01, -11.33, 15.25], [-6.01, -7.08, 15.25], [-6.01, -8.5, 17.26], [-8.01, -9.92, 17.26], [-8.01, -11.29, 19.27], [-6.01, -7.12, 19.3], [-6.01, -8.44, 21.38], [-7.98, -9.91, 21.32], [-7.88, -11.28, 23.4], [-6.01, -6.7, 23.34], [-8.02, -0.43, 7.71], [-10.02, -7.25, 7.03], [-10.02, -8.49, 9.15], [-4.01, -9.91, 9.26], [-8.01, -0.01, 11.27], [-10.02, -7.11, 11.23], [-10.02, -8.5, 13.25], [-4.01, -9.92, 13.25], [-4.01, -11.33, 15.25], [-10.02, -7.08, 15.25], [-10.02, -8.5, 17.26], [-4.01, -9.92, 17.26], [-4.02, -11.29, 19.27], [-10.02, -7.09, 19.29], [-10.02, -8.59, 21.22], [-4.04, -9.92, 21.32], [-4.15, -11.28, 23.4], [-10.02, -7.57, 23.44], [-6.01, -5.94, 36.17], [-8.71, -5.94, 36.12], [-7.32, -3.66, 36.12], [-6.01, -3.67, 34.05], [-8.71, -3.67, 34.05], [-7.32, -5.93, 34.05], [-6.02, -5.93, 31.86], [-8.7, -5.94, 31.86], [-7.34, -3.65, 31.86], [-6.01, -3.77, 29.68], [-8.68, -3.86, 29.67], [-7.34, -6.12, 29.71], [-6.01, -5.95, 27.55], [-8.66, -5.84, 27.54], [-7.32, -3.55, 27.48], [-6.01, -3.81, 25.31], [-8.66, -3.86, 25.41], [-7.33, -6.21, 25.41], [-10.02, -8.2, 36.17], [-4.71, -8.2, 36.12], [-3.31, -5.93, 36.12], [-10.02, -5.94, 34.05], [-4.7, -5.94, 34.05], [-3.32, -8.2, 34.05], [-10.02, -8.2, 31.86], [-4.69, -8.21, 31.86], [-3.33, -5.92, 31.86], [-10.02, -6.04, 29.68], [-4.69, -6.12, 29.71], [-3.35, -8.37, 29.63], [-10.02, -8.19, 27.46], [-4.68, -8.13, 27.37], [-3.36, -5.84, 27.54], [-10.02, -5.99, 25.38], [-4.7, -6.21, 25.41], [-3.32, -8.44, 25.24], [-6.01, -1.4, 36.17], [-0.7, -1.4, 36.12], [-11.33, -10.47, 36.12], [-10.02, -10.47, 34.05], [-4.7, -10.47, 34.05], [-7.32, -1.4, 34.05], [-6.02, -1.4, 31.86], [-0.68, -1.41, 31.86], [-11.35, -10.45, 31.86], [-10.02, -10.56, 29.72], [-4.67, -10.66, 29.74], [-7.35, -1.59, 29.69], [-6.01, -1.38, 27.55], [-0.66, -1.3, 27.5], [-11.32, -10.35, 27.6], [-10.02, -10.62, 25.36], [-4.64, -10.62, 25.57], [-7.36, -1.62, 25.39], [-6.01, -10.47, 36.17], [-8.71, -10.47, 36.12], [-7.32, -8.2, 36.12], [-6.01, -8.2, 34.05], [-8.71, -8.21, 34.05], [-7.32, -10.47, 34.05], [-6.02, -10.47, 31.86], [-8.7, -10.48, 31.86], [-7.34, -8.19, 31.86], [-6.01, -8.29, 29.67], [-8.68, -8.37, 29.63], [-7.35, -10.66, 29.74], [-6.01, -10.48, 27.62], [-8.72, -10.36, 27.6], [-7.34, -8.14, 27.37], [-6.01, -8.51, 25.28], [-8.71, -8.44, 25.24], [-7.39, -10.62, 25.57], [-2.01, -3.67, 36.17], [-4.71, -3.67, 36.12], [-3.31, -1.4, 36.12], [-2.01, -1.4, 34.05], [-4.7, -1.4, 34.05], [-3.32, -3.67, 34.05], [-2.01, -3.67, 31.86], [-4.69, -3.68, 31.86], [-3.33, -1.39, 31.86], [-2.01, -1.51, 29.69], [-4.68, -1.59, 29.7], [-3.35, -3.86, 29.67], [-2.0, -3.65, 27.53], [-4.71, -3.55, 27.48], [-3.35, -1.3, 27.51], [-2.01, -1.5, 25.33], [-4.66, -1.62, 25.39], [-3.36, -3.86, 25.41]], "relaxed_positions_A": [[-8.02, -6.1, 7.71], [-6.01, -1.59, 7.03], [-6.01, -2.82, 9.15], [-8.02, -4.24, 9.26], [-8.01, -5.68, 11.27], [-6.01, -1.44, 11.23], [-6.01, -2.83, 13.25], [-8.01, -4.25, 13.25], [-8.01, -5.67, 15.25], [-6.01, -1.42, 15.25], [-6.01, -2.83, 17.26], [-8.01, -4.25, 17.26], [-7.99, -5.69, 19.24], [-6.01, -1.38, 19.28], [-6.01, -2.8, 21.29], [-8.01, -4.24, 21.21], [-8.18, -5.23, 23.42], [-6.01, -1.49, 23.44], [-4.01, -6.1, 7.71], [-2.01, -1.59, 7.03], [-2.0, -2.82, 9.15], [-4.01, -4.24, 9.26], [-4.01, -5.68, 11.27], [-2.0, -1.44, 11.23], [-2.0, -2.83, 13.25], [-4.01, -4.25, 13.25], [-4.01, -5.67, 15.25], [-2.0, -1.42, 15.25], [-2.0, -2.83, 17.26], [-4.01, -4.25, 17.26], [-4.03, -5.69, 19.24], [-2.0, -1.35, 19.14], [-2.0, -2.89, 20.99], [-4.01, -4.24, 21.21], [-3.85, -5.24, 23.42], [-2.01, -1.4, 22.81], [-4.01, -0.43, 7.71], [-6.01, -7.25, 7.03], [-6.01, -8.49, 9.15], [-8.02, -9.91, 9.26], [-4.01, -0.01, 11.27], [-6.01, -7.11, 11.23], [-6.01, -8.5, 13.25], [-8.01, -9.92, 13.25], [-8.01, -11.33, 15.25], [-6.01, -7.08, 15.25], [-6.01, -8.5, 17.26], [-8.01, -9.92, 17.26], [-8.01, -11.29, 19.28], [-6.01, -7.12, 19.3], [-6.01, -8.43, 21.39], [-8.0, -9.9, 21.31], [-7.92, -11.25, 23.39], [-6.01, -6.71, 23.38], [-8.02, -0.43, 7.71], [-10.02, -7.25, 7.03], [-10.02, -8.49, 9.15], [-4.01, -9.91, 9.26], [-8.01, -0.01, 11.27], [-10.02, -7.11, 11.23], [-10.02, -8.5, 13.25], [-4.01, -9.92, 13.25], [-4.01, -11.33, 15.25], [-10.02, -7.08, 15.25], [-10.02, -8.5, 17.26], [-4.01, -9.92, 17.26], [-4.01, -11.29, 19.28], [-10.02, -7.08, 19.27], [-10.02, -8.55, 21.23], [-4.03, -9.9, 21.31], [-4.11, -11.25, 23.39], [-10.02, -7.47, 23.43], [-6.01, -5.99, 36.21], [-8.71, -5.99, 36.16], [-7.32, -3.72, 36.16], [-6.01, -3.72, 34.08], [-8.71, -3.73, 34.09], [-7.32, -5.99, 34.09], [-6.02, -5.99, 31.9], [-8.7, -6.0, 31.9], [-7.34, -3.71, 31.9], [-6.01, -3.79, 29.72], [-8.68, -3.87, 29.71], [-7.34, -6.13, 29.75], [-6.01, -5.98, 27.58], [-8.67, -5.87, 27.57], [-7.32, -3.6, 27.49], [-6.01, -3.85, 25.36], [-8.66, -3.87, 25.4], [-7.33, -6.21, 25.45], [-10.02, -8.26, 36.21], [-4.71, -8.26, 36.16], [-3.31, -5.99, 36.16], [-10.02, -5.99, 34.08], [-4.7, -5.99, 34.09], [-3.32, -8.25, 34.09], [-10.02, -8.25, 31.9], [-4.69, -8.27, 31.9], [-3.33, -5.97, 31.9], [-10.02, -6.06, 29.72], [-4.68, -6.12, 29.75], [-3.35, -8.37, 29.67], [-10.02, -8.23, 27.49], [-4.68, -8.16, 27.41], [-3.35, -5.88, 27.57], [-10.02, -6.0, 25.47], [-4.69, -6.21, 25.45], [-3.31, -8.47, 25.27], [-6.01, -1.46, 36.21], [-0.7, -1.46, 36.16], [-11.33, -10.52, 36.16], [-10.02, -10.52, 34.08], [-4.7, -10.53, 34.09], [-7.32, -1.45, 34.09], [-6.02, -1.45, 31.9], [-0.68, -1.46, 31.9], [-11.35, -10.51, 31.9], [-10.02, -10.58, 29.75], [-4.67, -10.66, 29.76], [-7.36, -1.59, 29.72], [-6.01, -1.42, 27.58], [-0.68, -1.34, 27.51], [-11.31, -10.41, 27.59], [-10.02, -10.66, 25.39], [-4.64, -10.61, 25.56], [-7.36, -1.65, 25.46], [-6.01, -10.52, 36.21], [-8.71, -10.53, 36.16], [-7.32, -8.25, 36.16], [-6.01, -8.26, 34.08], [-8.71, -8.26, 34.09], [-7.32, -10.52, 34.09], [-6.02, -10.52, 31.9], [-8.7, -10.53, 31.9], [-7.34, -8.24, 31.9], [-6.01, -8.31, 29.7], [-8.68, -8.37, 29.67], [-7.36, -10.66, 29.76], [-6.01, -10.52, 27.65], [-8.73, -10.4, 27.58], [-7.34, -8.16, 27.41], [-6.01, -8.52, 25.33], [-8.72, -8.46, 25.28], [-7.38, -10.62, 25.56], [-2.01, -3.72, 36.21], [-4.71, -3.72, 36.16], [-3.31, -1.45, 36.16], [-2.01, -1.46, 34.08], [-4.7, -1.46, 34.09], [-3.32, -3.72, 34.09], [-2.01, -3.72, 31.9], [-4.69, -3.73, 31.9], [-3.33, -1.44, 31.9], [-2.01, -1.53, 29.73], [-4.67, -1.59, 29.73], [-3.35, -3.87, 29.7], [-2.01, -3.66, 27.55], [-4.7, -3.6, 27.49], [-3.33, -1.34, 27.51], [-2.0, -1.53, 25.31], [-4.66, -1.65, 25.45], [-3.36, -3.88, 25.4]], "largest_force_eV_per_A": 0.032}, "run_times": ["structure search with the learned potential PET-MAD and D3 (162 atoms): 315 s on 16 vCPUs (AMD EPYC).", "r²SCAN+rVV10 potentials and edges of a bulk crystal in our DFT code (2 atoms): 4 s on 16 vCPUs (AMD EPYC).", "HSE06 band edges of a bulk crystal in our DFT code (2 atoms): 6 s on 16 vCPUs (AMD EPYC).", "r²SCAN+rVV10 relaxation of a slab in our DFT code, 3 runs (72 to 162 atoms): 31 to 443 s each on 16 vCPUs (Intel Xeon).", "r²SCAN+rVV10 single point of a slab in our DFT code, 3 runs (72 to 162 atoms): 168 to 660 s each on 16 vCPUs (Intel Xeon)."]}